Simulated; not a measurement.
{"series": "Grain boundaries in CuAl2 (θ phase): symmetric tilt about [010]", "what_changes": "the tilt angle, which is 0° on (001)", "about": "These values are gathered from the members' own records, and the series may have further members that aren't given here. A pair of members is compared in the methods that have both. The methods disagree on it if two put it in opposite orders, each by more than any stated margin, and it's otherwise too close to tell if one is within that margin. Signs are counted likewise. A percentage is null where the mean size is within the margin. Agreement between methods doesn't show that they're right.", "quantities": [{"quantity": "the boundary's energy, in J/m²", "methods_and_checks": ["DFT at 0 K in the DFT code, on the lowest form that a search with potentials found, but for any that was set aside. r²SCAN relaxed it, and PBEsol and RPBE are single points, scaled to their own bulk volumes. The boundary has the crystal's own composition. The parted faces keep the boundary's repeat, with no larger reconstruction, and may keep part of the boundary. A larger repeat or a further search may find a weaker cut. Our energies of conducting compounds' boundaries have no lab check, as we found no usable measurement."], "members": [{"member": "30°, (103)[010] symmetric tilt boundary", "r²SCAN": 0.413, "PBEsol": 0.444, "RPBE": 0.355}, {"member": "44°, (102)[010] symmetric tilt boundary", "r²SCAN": 0.357, "PBEsol": 0.392, "RPBE": 0.31}, {"member": "77°, (101)[010] symmetric tilt boundary", "note": "Few or none of the search's random starts led straight to this form, so a lower one may well exist.", "r²SCAN": 0.217, "PBEsol": 0.285, "RPBE": 0.214}, {"member": "116°, (201)[010] symmetric tilt boundary", "r²SCAN": 0.226, "PBEsol": 0.245, "RPBE": 0.201}, {"member": "135°, (301)[010] symmetric tilt boundary", "r²SCAN": 0.508, "PBEsol": 0.528, "RPBE": 0.455}, {"member": "152°, (501)[010] symmetric tilt boundary", "r²SCAN": 0.432, "PBEsol": 0.465, "RPBE": 0.391}], "agreement": {"margin": 0.02, "all methods": {"on_each_member's_sign": {"agree": 6, "disagree": 0}, "on_each_pair's_order": {"agree": 13, "disagree": 0, "too_close_to_tell": 2}}, "PBEsol against r²SCAN": {"on_each_member's_sign": {"agree": 6, "disagree": 0}, "on_each_pair's_order": {"agree": 13, "disagree": 0, "too_close_to_tell": 2}, "mean_difference": 0.0343, "mean_absolute_difference_as_percent_of_the_mean_size": 9.6, "mean_absolute_difference_in_changes_between_members_as_percent_of_their_mean_size": 13.7}, "RPBE against r²SCAN": {"on_each_member's_sign": {"agree": 6, "disagree": 0}, "on_each_pair's_order": {"agree": 13, "disagree": 0, "too_close_to_tell": 2}, "mean_difference": -0.0378, "mean_absolute_difference_as_percent_of_the_mean_size": 10.5, "mean_absolute_difference_in_changes_between_members_as_percent_of_their_mean_size": 17.1}}}, {"quantity": "the work of separation, in J/m²", "methods_and_checks": ["DFT at 0 K in the DFT code, on the lowest form that a search with potentials found, but for any that was set aside. r²SCAN relaxed it, and PBEsol and RPBE are single points, scaled to their own bulk volumes. The boundary has the crystal's own composition. The parted faces keep the boundary's repeat, with no larger reconstruction, and may keep part of the boundary. A larger repeat or a further search may find a weaker cut. Our energies of conducting compounds' boundaries have no lab check, as we found no usable measurement."], "members": [{"member": "30°, (103)[010] symmetric tilt boundary", "r²SCAN": 2.12, "PBEsol": 2.27, "RPBE": 1.7}, {"member": "44°, (102)[010] symmetric tilt boundary", "r²SCAN": 2.2, "PBEsol": 2.37, "RPBE": 1.77}, {"member": "77°, (101)[010] symmetric tilt boundary", "note": "Few or none of the search's random starts led straight to this form, so a lower one may well exist.", "r²SCAN": 2.26, "PBEsol": 2.41, "RPBE": 1.8}, {"member": "116°, (201)[010] symmetric tilt boundary", "r²SCAN": 2.42, "PBEsol": 2.61, "RPBE": 1.94}, {"member": "135°, (301)[010] symmetric tilt boundary", "r²SCAN": 2.32, "PBEsol": 2.52, "RPBE": 1.86}, {"member": "152°, (501)[010] symmetric tilt boundary", "r²SCAN": 2.44, "PBEsol": 2.58, "RPBE": 1.96}], "agreement": {"margin": 0.04, "all methods": {"on_each_member's_sign": {"agree": 6, "disagree": 0}, "on_each_pair's_order": {"agree": 13, "disagree": 0, "too_close_to_tell": 2}}, "PBEsol against r²SCAN": {"on_each_member's_sign": {"agree": 6, "disagree": 0}, "on_each_pair's_order": {"agree": 13, "disagree": 0, "too_close_to_tell": 2}, "mean_difference": 0.167, "mean_absolute_difference_as_percent_of_the_mean_size": 7.3, "mean_absolute_difference_in_changes_between_members_as_percent_of_their_mean_size": 19.0}, "RPBE against r²SCAN": {"on_each_member's_sign": {"agree": 6, "disagree": 0}, "on_each_pair's_order": {"agree": 13, "disagree": 0, "too_close_to_tell": 2}, "mean_difference": -0.455, "mean_absolute_difference_as_percent_of_the_mean_size": 19.8, "mean_absolute_difference_in_changes_between_members_as_percent_of_their_mean_size": 19.4}}}, {"quantity": "the excess volume, in Å³/Å²", "methods_and_checks": ["DFT at 0 K in the DFT code, on the lowest form that a search with potentials found, but for any that was set aside. r²SCAN relaxed it, and PBEsol and RPBE are single points, scaled to their own bulk volumes. The boundary has the crystal's own composition. The parted faces keep the boundary's repeat, with no larger reconstruction, and may keep part of the boundary. A larger repeat or a further search may find a weaker cut. Our energies of conducting compounds' boundaries have no lab check, as we found no usable measurement."], "members": [{"member": "30°, (103)[010] symmetric tilt boundary", "r²SCAN": -0.02}, {"member": "44°, (102)[010] symmetric tilt boundary", "r²SCAN": -0.06}, {"member": "77°, (101)[010] symmetric tilt boundary", "note": "Few or none of the search's random starts led straight to this form, so a lower one may well exist.", "r²SCAN": -0.04}, {"member": "116°, (201)[010] symmetric tilt boundary", "r²SCAN": -0.03}, {"member": "135°, (301)[010] symmetric tilt boundary", "r²SCAN": -0.04}, {"member": "152°, (501)[010] symmetric tilt boundary", "r²SCAN": -0.05}]}]}